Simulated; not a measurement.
{"material": "amorphous Si₁₈As₁₂Te₇₀", "family": "chalcogenide glasses", "design": {"Ge": 0, "As": 12, "Sb": 0, "Si": 18, "Ga": 0, "chalcogens": {"Te": 100}}, "nominal_atomic_percent": {"Si": 18, "As": 12, "Te": 70.0}, "method": "One small cell of this glass, which a learned potential quenched from the melt. r²SCAN-D3 in the DFT code relaxed the atoms without spin, in a cell whose volume the potential had set, and HSE06 was run on the result. A gap lies between a cell's highest filled and lowest empty levels at Γ. The gap without tail states leaves about four orbitals per hundred atoms out of each band. The formation energy is from the elements' crystals, with no correction. The quench is many orders of magnitude faster than any real melt's, and the glass has no hydrogen or pores, so a deposited film may be denser or lighter. This composition may crystallise or unmix when it is really melted. In tests r²SCAN-D3 lowered the potential's resting cells by 20 to 75 meV/atom, so the potential's structures are approximate.", "check_against_measurements": "None of these values has been checked against measurements.", "atoms_in_the_cell": {"As": 10, "Si": 14, "Te": 57}, "shows_crystalline_order": false, "formation_energy_ev_per_atom": 0.056, "r2scan_gap_ev": 0.271, "r2scan_gap_without_tail_states_ev": 1.158, "hse06_gap_ev": 0.436, "hse06_gap_without_tail_states_ev": 1.558, "relaxation": {"converged": true, "steps": 19, "energy_change_ev": -1.409, "largest_force_left_ev_per_angstrom": 0.068}, "structure_from_the_learned_potential": {"cubic_cell_side_angstrom": 14.196, "positions_angstrom": {"As": [[0.021, 6.882, 14.161], [9.898, 0.401, 13.107], [11.416, 8.207, 9.46], [13.195, 14.164, 12.459], [9.816, 10.977, 4.873], [2.47, 4.439, 8.217], [1.5, 9.977, 1.051], [2.658, 1.35, 12.047], [6.118, 8.312, 1.554], [9.064, 1.816, 11.208]], "Si": [[9.438, 10.24, 2.577], [1.234, 13.311, 7.792], [1.142, 7.459, 7.171], [7.994, 9.427, 8.652], [7.923, 5.642, 4.213], [12.637, 0.612, 10.209], [10.93, 13.432, 2.596], [5.44, 4.204, 2.178], [9.007, 7.952, 7.142], [8.932, 14.146, 9.698], [3.56, 12.569, 2.316], [2.436, 13.658, 13.556], [12.046, 7.084, 11.438], [7.848, 6.769, 2.164]], "Te": [[4.032, 3.308, 13.169], [1.08, 13.607, 5.277], [5.052, 13.632, 4.062], [0.818, 3.868, 5.153], [3.461, 5.294, 10.554], [1.022, 9.804, 6.192], [3.172, 10.039, 11.463], [4.511, 1.999, 1.376], [7.354, 4.866, 0.581], [10.996, 8.856, 5.857], [10.758, 11.575, 0.872], [4.482, 2.769, 7.89], [7.645, 0.58, 7.605], [0.402, 1.312, 8.759], [4.539, 12.412, 14.178], [11.171, 13.144, 8.997], [11.392, 2.811, 10.404], [10.125, 7.855, 2.055], [12.191, 5.157, 0.411], [13.771, 5.473, 10.495], [12.018, 12.401, 4.615], [10.573, 2.795, 5.863], [4.403, 10.787, 7.438], [3.393, 6.441, 6.793], [3.169, 1.242, 5.077], [7.153, 11.373, 7.255], [9.636, 9.849, 10.521], [6.119, 0.564, 11.82], [13.02, 8.852, 12.901], [7.493, 12.491, 11.003], [10.388, 5.033, 4.293], [0.321, 2.2, 12.836], [14.164, 11.184, 8.366], [13.543, 6.124, 5.986], [6.926, 10.604, 2.606], [8.575, 14.144, 3.062], [7.634, 0.292, 0.294], [8.464, 3.285, 7.602], [0.956, 7.776, 9.706], [0.006, 8.178, 2.222], [3.578, 5.932, 2.376], [3.103, 10.233, 3.105], [12.42, 1.176, 1.975], [10.236, 5.901, 12.735], [6.888, 6.977, 11.76], [5.957, 4.304, 9.728], [10.474, 2.443, 0.499], [0.907, 12.327, 12.031], [7.259, 9.116, 13.508], [5.86, 8.487, 9.65], [6.457, 3.608, 4.412], [6.964, 7.296, 5.843], [9.921, 6.161, 8.633], [1.28, 4.319, 2.454], [3.006, 8.446, 13.615], [3.632, 13.153, 8.602], [1.45, 13.865, 1.698]]}}, "structure_relaxed_by_dft": {"cubic_cell_side_angstrom": 14.196, "positions_angstrom": {"As": [[0.156, 6.775, 13.931], [9.761, 0.836, 13.375], [11.528, 8.252, 9.366], [13.049, 0.114, 12.653], [9.675, 10.867, 4.786], [2.677, 4.795, 8.204], [1.706, 9.796, 0.963], [2.541, 1.119, 12.102], [6.171, 8.25, 1.345], [9.008, 2.134, 11.361]], "Si": [[9.547, 10.179, 2.441], [1.167, 13.224, 8.086], [1.187, 7.52, 7.186], [8.037, 9.511, 8.552], [7.992, 5.629, 4.089], [12.613, 0.811, 10.416], [10.726, 13.494, 2.595], [5.529, 4.041, 2.082], [9.066, 7.996, 7.073], [8.942, 0.202, 9.909], [3.506, 12.507, 2.32], [2.296, 13.479, 13.619], [12.044, 7.125, 11.37], [7.909, 6.751, 2.022]], "Te": [[4.311, 2.826, 13.111], [1.046, 13.553, 5.566], [5.001, 13.546, 4.14], [0.806, 3.842, 5.264], [3.586, 5.807, 10.45], [0.949, 9.918, 6.319], [3.088, 10.322, 11.418], [4.796, 1.719, 1.395], [7.284, 4.858, 0.383], [11.04, 8.897, 5.806], [11.008, 11.582, 0.934], [4.472, 2.907, 8.125], [7.519, 0.736, 7.837], [0.435, 1.296, 8.963], [4.329, 12.067, 14.125], [11.13, 13.579, 8.958], [11.415, 3.009, 10.647], [10.222, 7.794, 1.891], [12.346, 5.053, 0.235], [13.818, 5.481, 10.574], [11.506, 12.713, 4.844], [10.31, 2.56, 5.493], [4.411, 10.786, 7.334], [3.455, 6.739, 6.522], [3.14, 1.074, 5.229], [7.109, 11.427, 7.126], [9.766, 9.979, 10.341], [5.987, 0.649, 11.655], [13.1, 8.819, 12.86], [7.666, 12.603, 11.168], [10.446, 5.031, 4.277], [0.349, 2.255, 13.033], [13.773, 11.253, 8.358], [13.584, 6.042, 6.122], [6.999, 10.51, 2.381], [8.292, 14.034, 2.862], [7.448, 13.928, 0.03], [8.481, 3.287, 7.501], [1.115, 7.722, 9.786], [0.367, 7.861, 2.123], [3.552, 5.683, 2.1], [3.113, 10.173, 3.167], [12.104, 1.368, 2.151], [10.302, 5.861, 12.67], [7.216, 7.041, 11.453], [5.93, 4.19, 10.133], [9.943, 2.709, 0.998], [0.66, 12.302, 12.09], [7.386, 9.064, 13.367], [5.917, 8.536, 9.51], [6.54, 3.582, 4.316], [7.053, 7.188, 5.835], [10.101, 6.218, 8.508], [1.406, 4.021, 2.584], [3.116, 8.403, 13.392], [3.526, 12.859, 8.993], [1.439, 13.884, 1.778]]}}, "run_times": ["a learned potential's quench at 0.5 K/ps in LAMMPS, 4 melts to a run, 4 runs (400 atoms): 5,148 to 7,121 s each on 4 vCPUs (AMD EPYC, Intel Xeon).", "a learned potential's quench of 6 small cells in LAMMPS (80 atoms): 236 s on 4 vCPUs (AMD EPYC).", "r²SCAN-D3 relaxation, 6 runs (80 to 83 atoms): 108 to 656 s each on 16 vCPUs (AMD EPYC, Intel Xeon).", "r²SCAN-D3 single point, 6 runs (80 to 83 atoms): 10 to 15 s each on 16 vCPUs (AMD EPYC).", "HSE06 single point, 6 runs (80 to 83 atoms): 31 to 71 s each on 16 vCPUs (AMD EPYC, Intel Xeon)."]}